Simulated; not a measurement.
{"film": "amorphous Ga–Zn oxide (Ga:Zn = 1:1)", "defect": "an added N₂ molecule", "series": "N₂ molecules in amorphous Ga–Zn oxide (Ga:Zn = 1:1), from site to site", "method": "Plane-wave PAW DFT in our DFT code, at the one k-point (¼, ¼, ¼) and at the film's own fixed lattice. r²SCAN found the structures, with the middle of a smooth cutoff at 330 eV in the searches and then at 540 eV. HSE06, DD-PBE0 and HISS are single points at those structures, at 510 eV. DD-PBE0 has 1/ε∞ = 0.306 of exact exchange, by the film's calculated ε∞, and HISS is a double range-separated hybrid. An even number of electrons was relaxed without spin, and then tested for a lower magnetic state in r²SCAN, but not in the hybrids. \"HSE06, relaxed\" is no single point, but has each structure converged again in HSE06. At each charge DFT relaxed starting structures about the site. Where a first round of those gave a form of the wanted sort, with an even number of electrons, a learned potential proposed more. The lowest form of that sort was taken, which needn't be the lowest in the cell. Where hops were searched, it then settled, step by step, into any lower minimum that it reaches with its charge kept, either over less than 0.2 eV or, if that minimum is no hop away, by a way no higher than its lowest hop. The film wasn't annealed about it. Only whole, neutral N₂ was searched. The first starts lay within about 3.5 Å of the chosen O, and were followed wherever they relaxed to. No dispersion correction was added, which would lower a molecule's energy in the film. Its turning and rattling are treated as harmonic vibrations, which is crude in a wide void. A hop moves the defect by over 1.5 Å, or changes which anions are bonded to each other. It keeps its charge all the way, and in r²SCAN has a barrier back of at least 0.15 eV. Ways on which the charge leaves for a band weren't aimed at, and don't count. A hop may only cross the void that it's in, and leaving that can take several times as much, so the lowest doesn't show how mobile it is. It starts beside its cell's widest void, so the barriers to leaving that are probably higher than those between narrower places. A hop's barrier is r²SCAN's highest saddle over the start, with no zero-point energy or correction for images. Where it has several, those within 0.1 eV of that one were tested too, and some lower ones, as where its prefactor is large. Its rate adds the waiting time over any of them that lengthens the wait by a quarter or more in some method. An untested one may still be the slowest. A rate is along that one way, and counts no time in any minimum but the start. A hop's end may fall further. A single hop may be undone, so these aren't the activation energies of diffusion. Climbing-image nudged elastic bands (NEBs) ran towards the likeliest neighbouring minima. A saddle was sought at each hump, and any that converged was relaxed down both sides, until saddles, or NEBs with no hump, joined the two ends, or a few rounds had run. The lowest hops found are given, with each sort of end in turn. Rates are from harmonic transition-state theory with quantum modes and no thermal expansion, times Skodje and Truhlar's tunnelling factor for a parabolic barrier. A prefactor is one saddle's rate divided by exp(−barrier/kT), so it includes the zero-point energy, which the barrier leaves out. Every method's rate has r²SCAN's prefactor, in which any other mode within 15 cm⁻¹ of zero counts as 15. The modes are the whole cell's, at the lower cutoff. Structures and charges are r²SCAN's. A way that was still unjoined after a few rounds of NEBs was dropped, unless those put it under every joined hop, in which case more were run. In, Ga and Zn count as bonded to O, F or N within 2.65, 2.35 and 2.5 Å, and to Cl within 0.35 more. Two anions are bonded within 2.1 Å, or 2.3 with Cl. A metal's count of O leaves out an added O₂. Its bond to O is broken or made if it passes that length by 0.15 Å on both sides.", "film's_making": "The film is modelled by 8 cubic, periodic and stoichiometric cells of 162 atoms, with no surface and no hydrogen of their own. A learned potential cooled each from a melt, at 10 K/ps from 1,900 to 700 K, at no pressure. r²SCAN relaxed the cells to zero pressure, though a cube keeps a shear stress of about 1 GPa, and aged them: it put a vacancy (neutral, and +2) or a proton at each O, or a hydride beside each metal atom, relaxed, undid that and relaxed again, and kept any form that was over 0.04 eV lower with no O–O or metal–metal bond. A wider search can still find lower ones. A sputtered or ALD film isn't made so, and its structure may differ.", "known_errors": "At 14 sites of seven such defects in two compositions, r²SCAN's search was repeated with about twice the starts and paths. Two, of F and Cl in an O's place, found lower starts and hadn't ended. Of the others' 14 lowest barriers, eight stayed within 0.05 eV, and six fell, by 3 to 23%, so a lower hop is often missed. Converged again in cells four times as large, in r²SCAN at the lower cutoff, 13 barriers moved by 0.06 eV (root mean square; 4% of their mean), and one of them by about 20%. Another, which moves 26 atoms, didn't converge there. At the same structures, 94 r²SCAN barriers, none of them O₂'s, differed in VASP by 0.05 eV (root mean square; 4% of their mean), and the oxide ion's by 9%. Against the RPA at the same structures, 131 barriers of F, Cl, N₂ and the oxide ion differed by 8% in r²SCAN, 4% in HSE06, 5% in DD-PBE0 and 14% in HISS (root mean squares, over their mean of 1.3 eV). These defects' prefactors weren't tested, and nor was the harmonic approximation.", "lab_check": "We know of no measured barrier or rate that is surely this defect's, so these values are unchecked.", "cell": {"atoms": "Ga36 Zn36 O90", "side_Å": 12.61, "film's_density_g/cm³": 5.17}, "site": "cell 1, site 121, an O that was chosen beside its cell's widest void", "charges": [{"charge": "0", "start": {"it_is": "an N₂ molecule", "bonds": ["N–N at 1.096 Å"], "its_anions": [{"atom": "N", "its_metals_(and_how_many_O_each_has)": "none", "Bader_charge_e": -0.06}, {"atom": "N", "its_metals_(and_how_many_O_each_has)": "none", "Bader_charge_e": -0.03}]}, "search": "24 relaxations at neighbouring places, 22 NEBs and 16 saddles, some of which may be the same", "hops": [{"hop": "N₂ moves to another place", "its_move_Å": 2.51, "saddles_on_the_way": 2, "film's_change": {"furthest_move": "N by 2.77 Å", "move_over_0.5_Å": "2 N, 2 Zn and 2 O", "bonds_broken": "4 Zn–O", "bonds_made": "4 Zn–O"}, "saddle": {"its_unstable_mode_moves_most": "N", "bonds": ["N–N at 1.103 Å"], "its_anions": [{"atom": "N", "its_metals_(and_how_many_O_each_has)": "Zn at 2.46 Å (4 O)", "Bader_charge_e": 0.02}, {"atom": "N", "its_metals_(and_how_many_O_each_has)": "Zn at 2.26 Å (4 O)", "Bader_charge_e": -0.12}], "atoms_within_3.5_Å_of_the_moving_N_xyz": "N 0.00 0.00 0.00; N -0.83 0.58 0.44; Zn 1.25 0.74 1.73; O 0.66 2.07 -1.24; O -2.27 -1.16 0.74; O -1.21 -0.07 -2.36; Zn -2.00 -1.43 -1.09; Zn -0.80 -1.94 1.81; O 0.53 -0.81 2.63; Ga -0.95 1.74 -2.15; O 2.71 -0.63 0.98; O 0.29 2.54 1.54; O 0.24 -3.06 0.64; Zn 0.41 -0.82 -3.22; Zn 1.99 -2.46 1.13; O -2.30 2.37 -1.07; O 2.98 0.05 -1.78; Ga 2.10 1.62 -2.27", "imaginary_wavenumber_cm⁻¹": 97}, "end": {"it_is": "an N₂ molecule", "bonds": ["N–N at 1.094 Å"], "its_anions": [{"atom": "N", "its_metals_(and_how_many_O_each_has)": "Zn at 2.33 Å (4 O)", "Bader_charge_e": -0.02}, {"atom": "N", "its_metals_(and_how_many_O_each_has)": "Zn at 2.18 Å (4 O)", "Bader_charge_e": -0.1}]}, "end_over_the_start_eV": {"r²SCAN": 1.54, "HSE06": 1.54, "DD-PBE0": 1.55, "HISS": 1.62, "HSE06, relaxed": 1.54}, "barrier_eV": {"r²SCAN": 1.71, "HSE06": 1.69, "DD-PBE0": 1.7, "HISS": 1.8, "HSE06, relaxed": 1.69}, "barrier's_range_across_methods": {"eV": 0.1, "percent_of_their_mean": 6}, "zero-point_change_eV": 0.0, "rates": {"100 °C": {"prefactor_THz": 3.2, "log10_of_the_rate_per_second": {"r²SCAN": -10.6, "HSE06": -10.4, "DD-PBE0": -10.5, "HISS": -11.7, "HSE06, relaxed": -10.4}, "range_in_decades": 1.4}, "250 °C": {"prefactor_THz": 3.1, "log10_of_the_rate_per_second": {"r²SCAN": -4.0, "HSE06": -3.8, "DD-PBE0": -3.9, "HISS": -4.8, "HSE06, relaxed": -3.8}, "range_in_decades": 1.0}, "400 °C": {"prefactor_THz": 3.0, "log10_of_the_rate_per_second": {"r²SCAN": -0.3, "HSE06": -0.2, "DD-PBE0": -0.3, "HISS": -1.0, "HSE06, relaxed": -0.2}, "range_in_decades": 0.8}}}], "barriers_of_the_other_hops_that_were_found,_in_r²SCAN_at_the_lower_cutoff_eV": [2.19, 2.49, 2.69, 3.49]}], "note_on_the_runs": "A run of rough relaxations has up to four, with the time of all and the steps of the longest.", "run_times": ["rough r²SCAN relaxations of a search, in our DFT code, 6 runs (164 atoms): 507 to 2,592 s each on 4 vCPUs (AMD EPYC, Intel Xeon).", "rough r²SCAN bands, with their saddles and descents, in our DFT code, 22 runs (164 atoms): 234 to 12,079 s each on 4 vCPUs (AMD EPYC, Intel Xeon).", "r²SCAN saddle search and single point, in our DFT code (164 atoms): 265 s on 8 vCPUs (Intel Xeon).", "single points in HSE06, DD-PBE0, HISS, with the search for lower states, in our DFT code, 2 runs (164 atoms): 48 to 51 s each on one H100.", "HSE06 saddle search and single point, in our DFT code (164 atoms): 39 s on one H100.", "r²SCAN relaxation and single point, in our DFT code (164 atoms): 188 s on 8 vCPUs (AMD EPYC).", "HSE06 relaxation and single point, in our DFT code (164 atoms): 35 s on one H100.", "the whole cell's rough r²SCAN force constants, by finite differences, in our DFT code, 2 runs (164 atoms): 203 to 260 s each on one H100."]}